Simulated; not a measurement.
{"material": "I4/mmm Mn₃Ga(001) on F-43m AlSb(100)", "family": "metals on semiconductors and insulators", "design": {"substrate": "AlSb", "film": "Mn3Ga", "fit": 1}, "method": "One abrupt interface between two stoichiometric slabs in vacuum, at 0 K, with the film strained to the substrate. Indices are on the axes of each space group's standard setting. Each crystal was relaxed beforehand in r²SCAN+rVV10 in VASP. The learned potential PET-MAD ranked its faces and endings, and with D3 chose the arrangement, and but for magnetic metals and some other magnets set the film's thinning and inner displacements and each slab's far face, which DFT holds as they are. r²SCAN+rVV10 in our DFT code (PAW, 480 eV, dipole correction) relaxed up to 6 Å on each side of the interface, and the same atoms of each slab alone, for up to three pairs of endings. The values are those of the pair with the highest work of separation less the cost of its two cuts, which is the potential's less what the bare slabs gain in DFT. Band edges are those of the unstrained bulk crystals in HSE06, plus any spin–orbit shift from r²SCAN in VASP, lined up by the atoms' potentials in each slab's middle, and followed to the interface along any field there.", "check_against_measurements": {"summary": "The barriers were compared with published measurements on 249 pairs, whatever face was measured and with a pair's two barriers related by its measured gap, and were 0.45 eV off for electrons and 0.53 for holes (root mean square), with the largest misses on wide gaps. Their differences between two substrates under one metal beat predicting none, though for electrons only narrowly without the gaps of over 5 eV, but those between two metals on one substrate didn't: they were 0.44 eV off against 0.38, though 70% of those measured at 0.2 eV or more had the right sign. The works were compared with those of 62 pairs, mostly from liquid drops on ceramics or glass and then raised by 28% (the median by which the solid metals' calculated surface energies exceed their liquids' measured surface tensions), and were 0.76 J/m² too high on average, most of all on nitrides, SiC and diamond, and their differences were worse than predicting none (1.04 against 0.54 J/m²). The dipole is unchecked. Where two metals' barriers were calculated to differ by 0.65 eV or more, the measured difference was typically a third of that, so a ranking of metals is the calculation's, and may not hold in real contacts. The 25 electron barriers that were calculated at 0.6 eV or less, with 1.5 eV or more for holes, were 0.5 eV too low on average. About a fifth of the library was added after this comparison: most of its magnets, ordered alloys and semimetals, every crystal of over 24 atoms, and those with Pr, Nd or a noble gas. Eleven electron barriers with those metals, seven of them Cr's, were then 0.77 eV off, or 0.43 without Cr on BN, which was 2.2 eV too low. Three more were stopped unfinished.", "properties": {"electron barrier": {"bar": "missed, with an error in a change of substrate of 0.63 eV, against a bar of 0.40 and 1.31 for predicting no change", "least_change_taken_as_resolved": "0.65 eV"}, "hole barrier": {"bar": "missed, with an error in a change of substrate of 0.80 eV, against a bar of 0.40 and 1.71 for predicting no change", "least_change_taken_as_resolved": "0.8 eV"}}, "failed": {"a barrier's change between two metals on one substrate": "an error of 0.44 eV, against a bar of 0.40 and 0.38 for predicting no change", "work of separation": "an error in a change of 1.04 J/m², against a bar of 0.45 and 0.54 for predicting no change"}}, "known_limit": "Against measurements of liquid metals on crystals with a gap, this method's works of separation did worse than predicting no change. They are those of ideal, clean faces, and can be many times the measured ones, above all on diamond, SiC and nitrides. Our DFT code often warns that a k-mesh, which is shifted off Γ, lacks the crystal's symmetry. For 107 bulk crystals with that warning, the HSE06 gaps were within 0.1 eV of VASP's. Its effect on the slabs is untested.", "warnings": ["r²SCAN often makes a magnetic metal's moments too large, as it may Mn₃Ga's.", "Nothing tests how far the two crystals would react in time, or whether this interface could be grown. Other faces, endings or oxygen contents can give very different values."], "caution": "Some of these results are doubtful; see the notes after them.", "substrate": {"formula": "AlSb", "space_group": "F-43m", "lattice_lengths_A": [6.165, 6.165, 6.165], "face": "(100)", "cells_in_the_ending": 2, "outer_planes_before_relaxing": "Al, Sb₂ at 1.5 Å", "on_the_relaxed_bare_face": "each element's outermost atom lies at a depth of 0.0 Å for Sb and 0.2 Å for Al", "hse06_gap_eV": 1.55, "r2scan_rvv10_gap_without_spin_orbit_coupling_eV": 1.45, "spin_orbit_coupling_included": true, "bare_ionisation_energy_eV": 5.07, "bare_electron_affinity_eV": 3.51}, "film": {"formula": "Mn3Ga", "space_group": "I4/mmm", "lattice_lengths_A": [3.802, 3.802, 7.279], "face": "(001)", "cells_in_the_ending": 1, "outer_planes_before_relaxing": "Mn₂, MnGa at 1.8 Å", "on_the_relaxed_bare_face": "each element's outermost atom lies at a depth of 0.0 Å for Mn and 1.9 Å for Ga", "note": "The lattice lengths are the unstrained crystal's, and the bare levels the strained film's.", "bare_work_function_eV": 4.22}, "fit": "5 cells of Mn₃Ga(001) on 4 of AlSb(100), with [2-10] along [01-1], in 76.0 Å² and 144 atoms; the film is strained by +2.5% and +2.5% in the plane and −2.8% along its normal", "values": {"electron_barrier_eV": 0.97, "hole_barrier_eV": 0.58, "work_of_separation_J_per_m2": 1.94, "shortest_distance_across_A": 2.51, "interface_dipole_eV": -0.26}, "standard_errors": {"work_of_separation_J_per_m2": 0.16, "electron_barrier_eV": 0.15, "hole_barrier_eV": 0.15, "interface_dipole_eV": 0.45, "shortest_distance_across_A": 0.04}, "definitions": {"electron_barrier_eV": "The substrate's conduction edge less the Fermi level.", "hole_barrier_eV": "The Fermi level less the substrate's valence edge.", "work_of_separation_J_per_m2": "The energy to part the interface into two relaxed slabs, with the film still strained.", "shortest_distance_across_A": "The shortest distance between an atom of the substrate and one of the film.", "interface_dipole_eV": "How far joining raises the film's levels against the substrate's, from where a common vacuum level puts them.", "standard_errors": "Rough allowances for tied endings, a field in a slab, charge in r²SCAN's bands or a semimetal's gap on the k-mesh. They aren't statistical, and leave out the method's own error."}, "search": ["the learned potential PET-MAD, with D3's dispersion, relaxed 32 placings of 4 pairs of endings, and has a work of separation of 3.15 J/m² for this one", "AlSb(100) is made neutral by a partly filled outer plane, and ends, before relaxing and in 2 cells of its face, in Al, Sb₂ at 1.5 Å", "Mn₃Ga ends, before relaxing and in one cell of its face, in Mn₂, MnGa at 1.8 Å", "the potential has no spin, and was given V in place of Mn", "in the search, magnetic Mn₃Ga kept its bulk's structure throughout"], "other_endings": ["in the same DFT with AlSb ending in Sb, Al₂ at 1.5 Å, which ranks 0.02 J/m² behind: electron barrier 1.27 eV, hole barrier 0.29 eV, dipole −1.16 eV and work of separation 2.25 J/m², with a bare ionisation energy of 5.67 eV for AlSb and Mn–Al nearest across (its joined cell's furthest atom, of Sb, moved 1.13 Å; less sure, for a field in a slab and states deep in a bare slab's gap)", "in the same DFT with Mn₃Ga ending in MnGa, Mn₂ at 1.8 Å, which ranks 0.65 J/m² behind: electron barrier 1.01 eV, hole barrier 0.54 eV, dipole −0.21 eV and work of separation 1.29 J/m², with a bare work function of 4.32 eV for Mn₃Ga and Mn–Al nearest across (its joined cell's furthest atom, of Al, moved 0.73 Å; less sure, for a rearranged bare slab)", "another pair of endings ties with the first, in this ranking or in the potential's alone, so its values could have come first"], "bonding": "shortest distance across 2.51 Å (Mn–Al, the film's atom first); contacts within 1.17 times their covalent radii and 0.7 Å of both atoms' shortest: Mn–Al 21.0 per nm² at 2.51–2.85 Å, Mn–Sb 21.0 per nm² at 2.54–2.94 Å", "magnetism": ["bulk Mn₃Ga is ferrimagnetic, with 3.7 µB on Mn (opposed) and 2.9 µB on Mn and 2.0 µB for each formula unit, which came lowest from 10 collinear starts in VASP's r²SCAN before it was relaxed, by 82 meV for each magnetic atom; longer and non-collinear orders weren't tried, and the real crystal's may differ", "in our DFT code's spheres, which differ from VASP's, its magnetic atoms nearest the interface have 2.8 to 3.1 µB on Mn, against 4.0 µB on Mn at the bare face; inside the slab they have 3.0 to 3.7 µB on Mn", "with spins started as in the bulk, the joined cell has 37.5 µB, and its parts 50.8"], "moments_of_the_structures_atoms_bohr_magnetons": [-0.0, -0.0, -0.0, -0.0, -0.0, -0.0, -0.0, -0.0, -0.0, -0.0, -0.0, -0.0, -0.0, -0.0, -0.0, -0.0, -0.0, -0.0, -0.0, -0.0, 0.0, -0.0, -0.0, 0.0, 0.0, -0.01, -0.02, -0.08, -0.01, -0.09, -0.09, -0.08, -0.0, -0.0, -0.0, -0.0, -0.0, -0.0, -0.0, -0.0, -0.0, -0.0, -0.0, -0.0, -0.0, -0.0, -0.0, -0.0, -0.0, -0.0, -0.0, -0.0, -0.0, -0.01, -0.0, -0.0, -0.01, -0.02, -0.01, -0.08, 0.0, -0.07, -0.07, -0.07, -4.02, 0.05, 2.83, 2.83, -3.65, -0.09, 3.01, 3.01, -3.66, -0.09, 2.83, 2.82, -3.73, -0.1, 3.09, 3.02, -4.02, 0.05, 2.83, 2.83, -3.65, -0.09, 3.01, 3.01, -3.67, -0.09, 2.81, 2.81, -3.67, -0.09, 2.99, 3.07, -4.03, 0.05, 2.83, 2.83, -3.65, -0.09, 3.02, 3.01, -3.68, -0.09, 2.8, 2.81, -3.67, -0.09, 2.98, 3.13, -4.03, 0.05, 2.83, 2.83, -3.65, -0.09, 3.01, 3.01, -3.67, -0.09, 2.82, 2.84, -3.73, -0.1, 3.0, 2.96, -4.02, 0.05, 2.83, 2.83, -3.65, -0.09, 3.0, 3.0, -3.67, -0.09, 2.83, 2.81, -3.68, -0.1, 2.88, 2.81], "structure": {"cell_A": [[0.0, 8.719, 0.0], [-8.719, 0.0, 0.0], [0.0, 0.0, 50.4]], "symbols": "Al Sb Sb Al Al Sb Sb Al Al Sb Sb Al Al Sb Sb Al Al Sb Sb Al Al Sb Sb Al Al Sb Sb Al Al Sb Sb Al Al Sb Sb Al Al Sb Sb Al Al Sb Sb Al Al Sb Sb Al Al Sb Sb Al Al Sb Sb Al Al Sb Sb Al Al Sb Sb Al Mn Ga Mn Mn Mn Ga Mn Mn Mn Ga Mn Mn Mn Ga Mn Mn Mn Ga Mn Mn Mn Ga Mn Mn Mn Ga Mn Mn Mn Ga Mn Mn Mn Ga Mn Mn Mn Ga Mn Mn Mn Ga Mn Mn Mn Ga Mn Mn Mn Ga Mn Mn Mn Ga Mn Mn Mn Ga Mn Mn Mn Ga Mn Mn Mn Ga Mn Mn Mn Ga Mn Mn Mn Ga Mn Mn Mn Ga Mn Mn", "substrate_atoms": 64, "positions_from_the_learned_potential_A": [[-8.71, 0.04, 8.12], [-6.8, 4.37, 7.38], [-1.9, 4.37, 7.39], [-6.52, 2.19, 8.97], [-2.18, 2.19, 8.97], [-8.71, 2.14, 10.56], [-8.71, 6.58, 10.57], [-0.0, 0.0, 12.1], [-0.0, 4.36, 12.1], [-6.54, 4.36, 13.64], [-2.18, 4.36, 13.64], [-6.54, 2.18, 15.18], [-2.18, 2.18, 15.18], [-8.72, 2.18, 16.72], [-8.72, 6.54, 16.72], [-8.72, 0.0, 18.26], [-8.72, 4.36, 18.26], [-6.54, 4.36, 19.81], [-2.18, 4.36, 19.81], [-6.54, 2.18, 21.35], [-2.18, 2.18, 21.35], [-8.72, 2.18, 22.89], [-8.72, 6.54, 22.89], [-8.72, 0.0, 24.43], [-0.0, 4.36, 24.43], [-6.61, 4.13, 25.96], [-2.08, 4.85, 26.0], [-6.84, 3.67, 28.73], [-2.55, 2.33, 26.44], [-1.13, 1.93, 28.65], [-8.48, 7.32, 28.61], [-0.77, 4.7, 28.78], [-4.35, 4.4, 8.12], [-2.44, 0.01, 7.38], [-6.26, 0.01, 7.39], [-2.16, 6.55, 8.97], [-6.54, 6.55, 8.97], [-4.35, 6.5, 10.56], [-4.35, 2.22, 10.57], [-4.36, 4.36, 12.1], [-4.36, 0.0, 12.1], [-2.18, 0.0, 13.64], [-6.54, 0.0, 13.64], [-2.18, 6.54, 15.18], [-6.54, 6.54, 15.18], [-4.36, 6.54, 16.72], [-4.36, 2.18, 16.72], [-4.36, 4.36, 18.26], [-4.36, 0.0, 18.26], [-2.18, 0.0, 19.81], [-6.54, 0.0, 19.81], [-2.18, 6.54, 21.35], [-6.54, 6.54, 21.35], [-4.36, 6.54, 22.89], [-4.36, 2.18, 22.89], [-4.36, 4.36, 24.43], [-4.36, 0.0, 24.43], [-2.25, 8.47, 25.96], [-6.42, 0.51, 26.01], [-2.48, 8.04, 28.76], [-6.92, 6.71, 26.45], [-5.49, 6.29, 28.67], [-4.12, 2.94, 28.63], [-5.17, 0.35, 28.73], [-8.44, 7.24, 43.02], [-5.83, 6.36, 43.02], [-6.7, 8.11, 41.25], [-7.57, 5.49, 41.25], [-5.83, 6.36, 39.48], [-8.44, 7.24, 39.48], [-7.57, 5.49, 37.71], [-6.7, 8.11, 37.71], [-8.44, 7.24, 35.94], [-5.83, 6.36, 35.94], [-6.7, 8.11, 34.17], [-7.57, 5.49, 34.17], [-5.83, 6.36, 32.4], [-8.44, 7.24, 32.4], [-7.57, 5.49, 30.64], [-6.7, 8.11, 30.64], [-4.96, 0.26, 43.02], [-2.34, 8.11, 43.02], [-3.21, 1.13, 41.25], [-4.09, 7.24, 41.25], [-2.34, 8.11, 39.48], [-4.96, 0.26, 39.48], [-4.09, 7.24, 37.71], [-3.21, 1.13, 37.71], [-4.96, 0.26, 35.94], [-2.34, 8.11, 35.94], [-3.21, 1.13, 34.17], [-4.09, 7.24, 34.17], [-2.34, 8.11, 32.4], [-4.96, 0.26, 32.4], [-4.09, 7.24, 30.64], [-3.21, 1.13, 30.64], [-6.7, 3.75, 43.02], [-4.09, 2.88, 43.02], [-4.96, 4.62, 41.25], [-5.83, 2.01, 41.25], [-4.09, 2.88, 39.48], [-6.7, 3.75, 39.48], [-5.83, 2.01, 37.71], [-4.96, 4.62, 37.71], [-6.7, 3.75, 35.94], [-4.09, 2.88, 35.94], [-4.96, 4.62, 34.17], [-5.83, 2.01, 34.17], [-4.09, 2.88, 32.4], [-6.7, 3.75, 32.4], [-5.83, 2.01, 30.64], [-4.96, 4.62, 30.64], [-3.21, 5.49, 43.02], [-0.6, 4.62, 43.02], [-1.47, 6.36, 41.25], [-2.34, 3.75, 41.25], [-0.6, 4.62, 39.48], [-3.21, 5.49, 39.48], [-2.34, 3.75, 37.71], [-1.47, 6.36, 37.71], [-3.21, 5.49, 35.94], [-0.6, 4.62, 35.94], [-1.47, 6.36, 34.17], [-2.34, 3.75, 34.17], [-0.6, 4.62, 32.4], [-3.21, 5.49, 32.4], [-2.34, 3.75, 30.64], [-1.47, 6.36, 30.64], [-1.47, 2.01, 43.02], [-7.57, 1.13, 43.02], [-8.44, 2.88, 41.25], [-0.6, 0.26, 41.25], [-7.57, 1.13, 39.48], [-1.47, 2.01, 39.48], [-0.6, 0.26, 37.71], [-8.44, 2.88, 37.71], [-1.47, 2.01, 35.94], [-7.57, 1.13, 35.94], [-8.44, 2.88, 34.17], [-0.6, 0.26, 34.17], [-7.57, 1.13, 32.4], [-1.47, 2.01, 32.4], [-0.6, 0.26, 30.64], [-8.44, 2.88, 30.64]], "relaxed_positions_A": [[-8.71, 0.04, 8.12], [-6.8, 4.37, 7.38], [-1.9, 4.37, 7.39], [-6.52, 2.19, 8.97], [-2.18, 2.19, 8.97], [-8.71, 2.14, 10.56], [-8.71, 6.58, 10.57], [0.0, 0.0, 12.1], [0.0, 4.36, 12.1], [-6.54, 4.36, 13.64], [-2.18, 4.36, 13.64], [-6.54, 2.18, 15.18], [-2.18, 2.18, 15.18], [-8.72, 2.18, 16.72], [-8.72, 6.54, 16.72], [-8.72, 0.0, 18.26], [-8.72, 4.36, 18.26], [-6.54, 4.36, 19.81], [-2.18, 4.36, 19.81], [-6.54, 2.18, 21.35], [-2.18, 2.18, 21.35], [-8.72, 2.18, 22.89], [-8.72, 6.54, 22.89], [-8.72, 0.0, 24.43], [0.0, 4.36, 24.43], [-6.6, 4.08, 25.98], [-2.1, 4.82, 26.0], [-6.84, 3.62, 28.78], [-2.49, 2.3, 26.55], [-1.03, 1.93, 28.76], [-8.45, 7.3, 28.67], [-0.81, 4.73, 28.87], [-4.35, 4.4, 8.12], [-2.44, 0.01, 7.38], [-6.26, 0.01, 7.39], [-2.16, 6.55, 8.97], [-6.54, 6.55, 8.97], [-4.35, 6.5, 10.56], [-4.35, 2.22, 10.57], [-4.36, 4.36, 12.1], [-4.36, 0.0, 12.1], [-2.18, 0.0, 13.64], [-6.54, 0.0, 13.64], [-2.18, 6.54, 15.18], [-6.54, 6.54, 15.18], [-4.36, 6.54, 16.72], [-4.36, 2.18, 16.72], [-4.36, 4.36, 18.26], [-4.36, 0.0, 18.26], [-2.18, 0.0, 19.81], [-6.54, 0.0, 19.81], [-2.18, 6.54, 21.35], [-6.54, 6.54, 21.35], [-4.36, 6.54, 22.89], [-4.36, 2.18, 22.89], [-4.36, 4.36, 24.43], [-4.36, 0.0, 24.43], [-2.24, 8.44, 26.0], [-6.48, 0.46, 25.98], [-2.5, 7.98, 28.81], [-6.84, 6.65, 26.55], [-5.4, 6.28, 28.76], [-4.1, 2.93, 28.69], [-5.18, 0.36, 28.84], [-8.44, 7.24, 43.01], [-5.83, 6.37, 43.01], [-6.7, 8.11, 41.24], [-7.57, 5.49, 41.24], [-5.83, 6.37, 39.47], [-8.44, 7.24, 39.47], [-7.57, 5.49, 37.7], [-6.7, 8.11, 37.7], [-8.44, 7.24, 35.93], [-5.83, 6.37, 35.93], [-6.7, 8.11, 34.18], [-7.57, 5.5, 34.19], [-5.83, 6.37, 32.42], [-8.44, 7.22, 32.43], [-7.54, 5.48, 30.57], [-6.72, 8.09, 30.62], [-4.95, 0.26, 43.01], [-2.34, 8.11, 43.01], [-3.21, 1.13, 41.24], [-4.08, 7.24, 41.24], [-2.34, 8.11, 39.47], [-4.95, 0.26, 39.47], [-4.08, 7.24, 37.7], [-3.21, 1.13, 37.7], [-4.95, 0.26, 35.93], [-2.34, 8.11, 35.93], [-3.21, 1.13, 34.19], [-4.08, 7.23, 34.17], [-2.34, 8.12, 32.44], [-4.96, 0.27, 32.43], [-4.03, 7.29, 30.68], [-3.18, 1.12, 30.59], [-6.7, 3.75, 43.01], [-4.08, 2.88, 43.01], [-4.95, 4.62, 41.24], [-5.83, 2.01, 41.24], [-4.08, 2.88, 39.47], [-6.7, 3.75, 39.47], [-5.83, 2.01, 37.7], [-4.95, 4.62, 37.7], [-6.7, 3.75, 35.93], [-4.08, 2.88, 35.93], [-4.95, 4.62, 34.18], [-5.83, 2.0, 34.18], [-4.08, 2.86, 32.42], [-6.7, 3.76, 32.45], [-5.87, 2.01, 30.63], [-4.94, 4.58, 30.67], [-3.21, 5.49, 43.01], [-0.59, 4.62, 43.01], [-1.47, 6.37, 41.24], [-2.34, 3.75, 41.24], [-0.59, 4.62, 39.47], [-3.21, 5.49, 39.47], [-2.34, 3.75, 37.7], [-1.47, 6.37, 37.7], [-3.21, 5.49, 35.93], [-0.59, 4.62, 35.93], [-1.46, 6.36, 34.18], [-2.34, 3.75, 34.18], [-0.59, 4.63, 32.4], [-3.2, 5.49, 32.4], [-2.32, 3.71, 30.64], [-1.49, 6.39, 30.63], [-1.47, 2.01, 43.01], [-7.57, 1.13, 43.01], [-8.44, 2.88, 41.24], [-0.59, 0.26, 41.24], [-7.57, 1.13, 39.47], [-1.47, 2.01, 39.47], [-0.59, 0.26, 37.7], [-8.44, 2.88, 37.7], [-1.47, 2.01, 35.93], [-7.57, 1.13, 35.93], [-8.44, 2.88, 34.17], [-0.59, 0.26, 34.18], [-7.56, 1.13, 32.38], [-1.46, 2.0, 32.44], [-0.6, 0.24, 30.67], [-8.38, 2.92, 30.66]], "largest_force_eV_per_A": 0.052}, "notes_on_the_results": {"warnings": ["AlSb's bare levels, and so the dipole, are those of its partly filled plane, and may be far from a real surface's. So may the line-up, where the crystals hardly bond.", "The joined cell has rearranged, moving an atom of Al in AlSb by 2.0 Å, and another search could end elsewhere.", "Alone, the slab of AlSb has rearranged, moving an atom of Al by 1.6 Å. Its bare levels are that slab's, and the work is measured against it."]}, "run_times": ["structure search with the learned potential PET-MAD and D3 (144 atoms): 339 s on 16 vCPUs (AMD EPYC).", "r²SCAN+rVV10 potentials and edges of a bulk crystal in our DFT code (2 atoms): 8 s on 16 vCPUs (AMD EPYC).", "HSE06 band edges of a bulk crystal in our DFT code (2 atoms): 15 s on 16 vCPUs (AMD EPYC).", "r²SCAN+rVV10 relaxation of a slab in our DFT code, 7 runs (64 to 144 atoms): 49 to 1,727 s each on 16 vCPUs (AMD EPYC, Intel Xeon).", "r²SCAN+rVV10 single point of a slab in our DFT code, 3 runs (144 atoms): 2,800 to 4,115 s each on 60 vCPUs (AMD EPYC, Intel Xeon).", "r²SCAN+rVV10 single point of a slab in our DFT code, 4 runs (64 to 80 atoms): 56 to 262 s each on 16 vCPUs (AMD EPYC)."]}